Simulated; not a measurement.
{"reaction": "Hf(CH3)3Cl + Al(CH3)3 → Hf(CH3)4 + Al(CH3)2Cl", "what": "Exchange of ligands in the gas: Cl on Hf changes places with CH3 on the Al of Al(CH3)3.", "about": "One reaction of two uncharged molecules in the gas. The first is a precursor for atomic layer or chemical vapour deposition, a fragment of one or the product of its earlier exchanges, and the other a co-reactant, etchant, by-product or radical that it may meet. Such reactions run where doses overlap, and are only analogues of those on a surface. The reaction was listed by rule, so the same pair may react faster in another way, and its molecules may never have been made. Each is taken as a monomer, though some, such as BH3 and many of Al's, dimerise. Formulas show which atoms are joined, and no multiple bonds.", "method": {"program": "PySCF 2.15.1, in Gaussian basis sets with density fitting. Elements beyond Kr have scalar-relativistic core potentials, and lighter ones no relativity.", "search": "The learned potential OrbMol-v2 searched each molecule's shapes, conformers and spins. It sought the path from random guesses with the bonds half made, and by drawing the free molecules together, and followed each saddle down on both sides. Isomers of one complex are taken to interconvert freely.", "structures": "The lowest few forms of each molecule and the lowest path's saddles were relaxed in ωB97X-D3(BJ), in def2-TZVP with def2-SVP on C and H. So were that path's intermediates, and the reactants' complex and the deepest one where the potential binds them by over 34 kJ/mol, in one whole spin. That functional also gave the harmonic vibrations (by finite differences), the dipoles, the Mayer bond orders and the Hirshfeld charges, whose free atoms are spherical, spin-restricted Hartree–Fock ones.", "energies": "Single points on those structures in def2-TZVPD, with no counterpoise correction. ωB97M-V is the main method, and each molecule has the spin that is lowest in it. Open shells are unrestricted, and so is a singlet saddle, pair's complex or molecule with a partly filled d shell, where ωB97X-D3(BJ) finds that lower. Those states were tested for stability only in that functional, from which the others start. The d⁰ molecules of Cr, Ru and Os were tested too, unless a doubt says otherwise, but are taken as open shells only where all four functionals prefer that by 8 kJ/mol or more, since exact exchange favours it. Other singlet molecules are restricted and untested. r²SCAN has no exact exchange, and usually puts barriers too low. Spin–orbit coupling is left out, but for the levels of free O, OH and halogen atoms, which are from separate first-order PBE0 runs in our DFT code.", "CCSD(T)": "On restricted Hartree–Fock orbitals with a frozen core, in def2-TZVPP, plus MP2's change on going to def2-QZVPP. It isn't extrapolated to a complete basis. Transition metals' outer s and p shells, and the d shells of Ga to Br and In to I, are correlated in these valence bases with no counterpoise correction, which overbinds their saddles and complexes (by up to 26 kJ/mol, or 39%, in a few tests in MP2).", "thermal_terms": "Ideal gases at 1 bar, of rigid rotors with unscaled harmonic vibrations, each in one conformer. The entropy of modes under about 100 cm⁻¹ is damped by Grimme's formula. All the methods share these terms.", "rates": "Transition-state theory from the free reactants over each saddle, with Eckart's tunnelling. That is in series with their meeting, as hard spheres 5 Å across, and with the products' parting, by detailed balance with such a meeting (or for a single product, with its falling apart at kT/h). They're forward rates, in the limit of high pressure, with any complex in a steady state. An error of 10 kJ/mol changes one eightfold at 300 °C. The shared entropies' error can be tenfold too, and isn't in the spread."}, "known_errors": ["Against measurements on small molecules, ωB97M-V missed three of our five marks. Its reaction enthalpies are off by 7 kJ/mol on average (8%) in 27 cases with no transition metal, which passed, and by 20 (24%) in 14 with one, which missed. Its 16 rates of abstraction are off threefold on average, which passed. Its 12 other rates are off twentyfold, and their changes between like cases by 106%, which missed. The worst are its only two of transition metals: Ti(NMe2)4 with NH3 is ten million times too slow, for no known reason, and Fe(CO)4 with H2, which changes spin, 20,000 times too fast. Its 20 activation energies are off by 7 kJ/mol (42%), which missed. In that order CCSD(T), which lacks that Ti case, is off by 6%, 16%, elevenfold, eightfold and 21%. Four more cases have no calculated rate. Nearly all the rates are of silanes and germanes, and none is of Mo, W, Ru, Rh or Ir, nor of an exchange between centres, a silylation, an addition to an oxo or a transfer of O.", "In 47 random cases with a rate, most of them small, a separate search from other random starts gave one over ten times higher in 1 (2%), by 300,000 times, and over ten times lower in 2.", "DFT refines only the potential's lowest saddle for a stage, unless that fails. "], "molecules": {"Hf(CH3)3Cl": {"spin": "singlet", "reacting_bonds": ["Hf–Cl 2.36 Å, order 1.06"], "charges_e": ["Hf +0.76"], "dipole_D": 1.67, "symmetry_number": 3}, "Al(CH3)3": {"spin": "singlet", "reacting_bonds": ["Al–C 1.96 Å, order 1.05"], "dipole_D": 0.01, "symmetry_number": 6}, "Hf(CH3)4": {"spin": "singlet", "reacting_bonds": ["Hf–C 2.22 Å, order 1.01"], "charges_e": ["Hf +0.80"], "dipole_D": 0.01, "symmetry_number": 12}, "Al(CH3)2Cl": {"spin": "singlet", "reacting_bonds": ["Al–Cl 2.11 Å, order 1.14"], "charges_e": ["Al +0.58"], "dipole_D": 2.18, "symmetry_number": 2}}, "reaction_enthalpy_at_298_K_kJ_mol": {"ωB97M-V": 42.4, "PW6B95-D3(BJ)": 42.7, "PBE0-D3(BJ)": 42.0, "r²SCAN-D4": 41.9, "CCSD(T)": 43.3, "range": "1.4 kJ/mol, 3% of their mean size", "signs": "agree"}, "of_which_zero_point_kJ_mol": -2.3, "reaction_entropy_at_298_K_J_mol_K": -3.2, "ωB97M-V_reaction_free_energy_at_1_bar_kJ_mol": {"100 °C": 43.3, "200 °C": 43.2, "300 °C": 43.0, "400 °C": 42.7}, "paths": [{"whole_spin": "singlet", "tries": 64, "path": "The lowest found. A lower one may exist.", "stages": [{"no_barrier": "On the potential the free products can fall together into the reactants' complex with no barrier. ωB97X-D3(BJ) single points at 26 places on that approach, from +5 to -149 kJ/mol over those molecules in their lowest spins, show none over 4 kJ/mol, though one between two of them wouldn't show, and that functional and basis tend to bind more than ωB97M-V does."}], "lowest_complexes_found": [{"what": "the reactants' complex", "enthalpy_over_the_free_reactants_at_298_K_kJ_mol": {"ωB97M-V": -72.0, "PW6B95-D3(BJ)": -77.6, "PBE0-D3(BJ)": -72.5, "r²SCAN-D4": -70.9, "range": "6.7 kJ/mol, 9% of their mean size", "signs": "agree"}, "entropy_at_298_K_J_mol_K": -211.2, "parting": ["Hf–Cl 2.37 Å, order 1.12", "Al–C 2.05 Å, order 0.73"], "forming": ["Hf–C 2.56 Å, order 0.41", "Al–Cl 4.39 Å, order 0.00"], "other_bonds_between_the_two": ["Hf–Al 2.67 Å, order 0.29", "Hf–C 2.62 Å, order 0.36", "C–Al 2.04 Å, order 0.74"], "charge_on_the_first_reactants_atoms_e": -0.08}]}], "rates": {"no_saddle": "The methods enter only by the reaction's free energy, so their agreement says nothing of the rate's error.", "°C": [100, 200, 300, 400], "log10_rate_constant_cm3_per_molecule_and_s": {"ωB97M-V": [-15.6, -14.3, -13.4, -12.8], "PW6B95-D3(BJ)": [-15.7, -14.3, -13.4, -12.8], "PBE0-D3(BJ)": [-15.6, -14.2, -13.4, -12.7], "r²SCAN-D4": [-15.6, -14.2, -13.3, -12.7], "CCSD(T)": [-15.8, -14.4, -13.5, -12.8], "range": [0.2, 0.2, 0.2, 0.1]}, "ωB97M-V_log10_chance_per_collision": [-6.1, -4.8, -4.0, -3.3], "ωB97M-V_limited_at_300_°C_by": "the products' parting, so this is only a ceiling, and the need to line up can make the real rate far lower"}, "run_times": ["search over shapes, conformers and spins, with the learned potential OrbMol-v2, 4 runs (10 to 17 atoms): 26 to 46 s each on 4 vCPUs (AMD EPYC, Intel Xeon).", "ωB97X-D3(BJ) relaxations and vibrations, and single points in four functionals, in PySCF, 2 runs (14 to 17 atoms): 403 to 869 s each on 8 vCPUs (AMD EPYC, Intel Xeon).", "ωB97X-D3(BJ) relaxations and vibrations, and single points in four functionals, in PySCF, 2 runs (10 to 13 atoms): 141 to 320 s each on 4 vCPUs (AMD EPYC).", "search for a reaction's path, with the learned potential OrbMol-v2 (27 atoms): 657 s on 16 vCPUs (Intel Xeon).", "ωB97X-D3(BJ) single points along a path, in PySCF (27 atoms): 688 s on 8 vCPUs (AMD EPYC).", "ωB97X-D3(BJ) relaxation of a complex, its vibrations, and single points in four functionals, in PySCF (27 atoms): 5,268 s on 8 vCPUs (Intel Xeon).", "CCSD(T) in a triple-zeta basis, and MP2 in that and a quadruple-zeta one, in PySCF, 2 runs (14 to 17 atoms): 1,024 to 1,659 s each on 16 vCPUs (AMD EPYC).", "CCSD(T) in a triple-zeta basis, and MP2 in that and a quadruple-zeta one, in PySCF, 2 runs (10 to 13 atoms): 167 to 398 s each on 8 vCPUs (AMD EPYC)."]}